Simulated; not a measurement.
{"series": "Adsorption of compounds of Ti on hydroxylated anatase TiO₂(001), with 4.7 terminal OH per nm²", "what_changes": "the ligands", "about": "These values are gathered from the members' own records, and the series may have further members that aren't given here. A pair of members is compared in the methods that have both. The methods disagree on it if two put it in opposite orders, each by more than any stated margin, and it's otherwise too close to tell if one is within that margin. Signs are counted likewise. A percentage is null where the mean size is within the margin. Agreement between methods doesn't show that they're right.", "quantities": [{"quantity": "adsorption energy, in eV", "methods_and_checks": ["Plane-wave PAW DFT, with one adsorbate in a periodic slab's cell. A learned potential proposed the poses, r²SCAN+rVV10 relaxed the best, and the other functionals took its lowest structure, which they relaxed again on metals and left as it was elsewhere, so another form may be lower in them. Each value is for the lowest structure found in which the adsorbate stays whole, counted from the clean slab and the free adsorbate, and is negative for binding. A member that reacted in every start, or in effect in its lowest structure, is missing. Reactions weren't searched for and no barrier was calculated, so a member with no remark on a lower product may be only metastable too. Members can also differ in their cell, as each one's coverage shows, and unlike surfaces in their slab's thickness and in how fully they're ended."], "members": [{"member": "TiF4", "note": "0.8 per nm²; Ti bonded to the surface's O at 1.92 Å, hydrogen-bonded, with 1 Ti–F bond much stretched, reaching below the outermost atoms; its class is unchecked against measurements; its own record has a doubt", "r²SCAN+rVV10": -1.6, "rev-vdW-DF2": -1.01, "RPBE-D3": -0.47, "HSE06-D3": -1.3, "ωB97M-V": -1.45}, {"member": "TiCl4", "note": "0.8 per nm²; Ti bonded to the surface's O at 1.75 Å, hydrogen-bonded, with 1 O–H bond of the slab opened; its class is unchecked against measurements", "r²SCAN+rVV10": -1.51, "rev-vdW-DF2": -1.13, "RPBE-D3": -0.98, "HSE06-D3": -1.72, "ωB97M-V": -1.66}, {"member": "TiBr4", "note": "0.8 per nm²; Ti bonded to the surface's O at 1.83 Å, hydrogen-bonded; its class is unchecked against measurements", "r²SCAN+rVV10": -0.95, "rev-vdW-DF2": -0.56, "RPBE-D3": -0.44, "HSE06-D3": -1.26, "ωB97M-V": -1.06}, {"member": "TiI4", "note": "0.8 per nm²; Ti bonded to the surface's O at 1.77 Å, hydrogen-bonded, with 1 O–H bond of the slab opened; its class is unchecked against measurements", "r²SCAN+rVV10": -1.03, "rev-vdW-DF2": -0.73, "RPBE-D3": -0.9, "HSE06-D3": -1.59, "ωB97M-V": -1.3}, {"member": "Ti(OMe)4", "note": "0.8 per nm²; Ti bonded to the surface's O at 1.96 Å; counted from the monomer, though its vapour can be largely dimers; its class is unchecked against measurements", "r²SCAN+rVV10": -2.34, "rev-vdW-DF2": -1.76, "RPBE-D3": -1.53, "HSE06-D3": -2.31, "ωB97M-V": -2.37}, {"member": "Ti(NMe2)4", "note": "0.8 per nm²; Ti bonded to the surface's O at 2.01 Å; the search also met a lower product of a reaction, at -2.12 eV in r²SCAN+rVV10; its class is unchecked against measurements", "r²SCAN+rVV10": -1.53, "rev-vdW-DF2": -0.87, "RPBE-D3": -1.11, "HSE06-D3": -1.49, "ωB97M-V": -1.67}, {"member": "Ti(OiPr)4", "note": "0.4 per nm²; O bonded to the surface's Ti at 2.06 Å; its class is unchecked against measurements", "r²SCAN+rVV10": -1.9, "rev-vdW-DF2": -1.33, "RPBE-D3": -1.28, "HSE06-D3": -1.88, "ωB97M-V": -1.97}], "agreement": {"margin": 0.05, "all methods": {"on_each_member's_sign": {"agree": 7, "disagree": 0}, "on_each_pair's_order": {"agree": 15, "disagree": 5, "too_close_to_tell": 1}}, "rev-vdW-DF2 against r²SCAN+rVV10": {"on_each_member's_sign": {"agree": 7, "disagree": 0}, "on_each_pair's_order": {"agree": 19, "disagree": 1, "too_close_to_tell": 1}, "mean_difference": 0.496, "mean_absolute_difference_as_percent_of_the_mean_size": 32.0, "mean_absolute_difference_in_changes_between_members_as_percent_of_their_mean_size": 28.2}, "RPBE-D3 against r²SCAN+rVV10": {"on_each_member's_sign": {"agree": 7, "disagree": 0}, "on_each_pair's_order": {"agree": 16, "disagree": 3, "too_close_to_tell": 2}, "mean_difference": 0.593, "mean_absolute_difference_as_percent_of_the_mean_size": 38.2, "mean_absolute_difference_in_changes_between_members_as_percent_of_their_mean_size": 64.8}, "HSE06-D3 against r²SCAN+rVV10": {"on_each_member's_sign": {"agree": 7, "disagree": 0}, "on_each_pair's_order": {"agree": 15, "disagree": 4, "too_close_to_tell": 2}, "mean_difference": -0.0986, "mean_absolute_difference_as_percent_of_the_mean_size": 13.5, "mean_absolute_difference_in_changes_between_members_as_percent_of_their_mean_size": 58.7}, "ωB97M-V against r²SCAN+rVV10": {"on_each_member's_sign": {"agree": 7, "disagree": 0}, "on_each_pair's_order": {"agree": 18, "disagree": 2, "too_close_to_tell": 1}, "mean_difference": -0.0886, "mean_absolute_difference_as_percent_of_the_mean_size": 8.5, "mean_absolute_difference_in_changes_between_members_as_percent_of_their_mean_size": 26.2}}}]}